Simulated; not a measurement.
{"material": "Fd-3m NdMg₂(100) on I4/mmm Sr₃Ti₂O₇(001)", "family": "metals on semiconductors and insulators", "design": {"substrate": "Sr3Ti2O7", "film": "NdMg2", "fit": 1}, "method": "One abrupt interface between two stoichiometric slabs in vacuum, at 0 K, with the film strained to the substrate. Indices are on the axes of each space group's standard setting. Each crystal was relaxed beforehand in r²SCAN+rVV10 in VASP. The learned potential PET-MAD ranked its faces and endings, and with D3 chose the arrangement, and but for magnetic metals and some other magnets set the film's thinning and inner displacements and each slab's far face, which DFT holds as they are. r²SCAN+rVV10 in our DFT code (PAW, 480 eV, dipole correction) relaxed up to 6 Å on each side of the interface, and the same atoms of each slab alone, for up to three pairs of endings. The values are those of the pair with the highest work of separation less the cost of its two cuts, which is the potential's less what the bare slabs gain in DFT. Band edges are those of the unstrained bulk crystals in HSE06, plus any spin–orbit shift from r²SCAN in VASP, lined up by the atoms' potentials in each slab's middle, and followed to the interface along any field there.", "check_against_measurements": {"summary": "The barriers were compared with published measurements on 249 pairs, whatever face was measured and with a pair's two barriers related by its measured gap, and were 0.45 eV off for electrons and 0.53 for holes (root mean square), with the largest misses on wide gaps. Their differences between two substrates under one metal beat predicting none, though for electrons only narrowly without the gaps of over 5 eV, but those between two metals on one substrate didn't: they were 0.44 eV off against 0.38, though 70% of those measured at 0.2 eV or more had the right sign. The works were compared with those of 62 pairs, mostly from liquid drops on ceramics or glass and then raised by 28% (the median by which the solid metals' calculated surface energies exceed their liquids' measured surface tensions), and were 0.76 J/m² too high on average, most of all on nitrides, SiC and diamond, and their differences were worse than predicting none (1.04 against 0.54 J/m²). The dipole is unchecked. Where two metals' barriers were calculated to differ by 0.65 eV or more, the measured difference was typically a third of that, so a ranking of metals is the calculation's, and may not hold in real contacts. The 25 electron barriers that were calculated at 0.6 eV or less, with 1.5 eV or more for holes, were 0.5 eV too low on average. About a fifth of the library was added after this comparison: most of its magnets, ordered alloys and semimetals, every crystal of over 24 atoms, and those with Pr, Nd or a noble gas. Eleven electron barriers with those metals, seven of them Cr's, were then 0.77 eV off, or 0.43 without Cr on BN, which was 2.2 eV too low. Three more were stopped unfinished.", "properties": {"electron barrier": {"bar": "missed, with an error in a change of substrate of 0.63 eV, against a bar of 0.40 and 1.31 for predicting no change", "least_change_taken_as_resolved": "0.65 eV"}, "hole barrier": {"bar": "missed, with an error in a change of substrate of 0.80 eV, against a bar of 0.40 and 1.71 for predicting no change", "least_change_taken_as_resolved": "0.8 eV"}}, "failed": {"a barrier's change between two metals on one substrate": "an error of 0.44 eV, against a bar of 0.40 and 0.38 for predicting no change", "work of separation": "an error in a change of 1.04 J/m², against a bar of 0.45 and 0.54 for predicting no change"}}, "known_limit": "Against measurements of liquid metals on crystals with a gap, this method's works of separation did worse than predicting no change. They are those of ideal, clean faces, and can be many times the measured ones, above all on diamond, SiC and nitrides. Our DFT code often warns that a k-mesh, which is shifted off Γ, lacks the crystal's symmetry. For 107 bulk crystals with that warning, the HSE06 gaps were within 0.1 eV of VASP's. Its effect on the slabs is untested.", "warnings": ["The 4f electrons of Nd are held in the core, as for a trivalent atom, by pslibrary's PAW files with an added f projector that was set by agreement with VASP.", "Nothing tests how far the two crystals would react in time, or whether this interface could be grown. Other faces, endings or oxygen contents can give very different values."], "caution": "Some of these results are doubtful; see the notes after them.", "substrate": {"formula": "Sr3Ti2O7", "space_group": "I4/mmm", "lattice_lengths_A": [3.896, 3.896, 20.329], "face": "(001)", "cells_in_the_ending": 1, "outer_planes_before_relaxing": "SrO, TiO₂ at 2.0 Å", "on_the_relaxed_bare_face": "each element's outermost atom lies at a depth of 0.0 Å for O, 0.2 Å for Sr and 1.9 Å for Ti", "hse06_gap_eV": 3.45, "r2scan_rvv10_gap_without_spin_orbit_coupling_eV": 2.35, "spin_orbit_coupling_included": true, "bare_ionisation_energy_eV": 4.75, "bare_electron_affinity_eV": 1.3}, "film": {"formula": "NdMg2", "space_group": "Fd-3m", "lattice_lengths_A": [8.653, 8.653, 8.653], "face": "(100)", "cells_in_the_ending": 1, "outer_planes_before_relaxing": "Mg₂, Nd at 1.1 Å, Mg₂ at 2.2 Å", "on_the_relaxed_bare_face": "each element's outermost atom lies at a depth of 0.0 Å for Mg and 1.1 Å for Nd", "note": "The lattice lengths are the unstrained crystal's, and the bare levels the strained film's.", "bare_work_function_eV": 3.53}, "fit": "2 cells of NdMg₂(100) on 5 of Sr₃Ti₂O₇(001), with [010] along [2-10], in 75.9 Å² and 156 atoms; the film is strained by +0.7% and +0.7% in the plane and −0.3% along its normal", "values": {"electron_barrier_eV": 0.06, "hole_barrier_eV": 3.39, "work_of_separation_J_per_m2": 1.25, "shortest_distance_across_A": 1.93, "interface_dipole_eV": 2.18}, "standard_errors": {"electron_barrier_eV": 0.2, "hole_barrier_eV": 0.2, "interface_dipole_eV": 0.2}, "definitions": {"electron_barrier_eV": "The substrate's conduction edge less the Fermi level.", "hole_barrier_eV": "The Fermi level less the substrate's valence edge.", "work_of_separation_J_per_m2": "The energy to part the interface into two relaxed slabs, with the film still strained.", "shortest_distance_across_A": "The shortest distance between an atom of the substrate and one of the film.", "interface_dipole_eV": "How far joining raises the film's levels against the substrate's, from where a common vacuum level puts them.", "standard_errors": "Rough allowances for tied endings, a field in a slab, charge in r²SCAN's bands or a semimetal's gap on the k-mesh. They aren't statistical, and leave out the method's own error."}, "search": ["the learned potential PET-MAD, with D3's dispersion, relaxed 30 placings of 3 pairs of endings, and has a work of separation of 1.34 J/m² for this one", "Sr₃Ti₂O₇ ends, before relaxing and in one cell of its face, in SrO, TiO₂ at 2.0 Å", "NdMg₂ ends, before relaxing and in one cell of its face, in Mg₂, Nd at 1.1 Å, Mg₂ at 2.2 Å", "the potential has no spin, and was given La in place of Nd"], "other_endings": ["in the same DFT with NdMg₂ ending in Mg, Nd at 1.1 Å, Mg₂ at 2.2 Å (the cut goes through a plane of Mg₂, and leaves it partly filled, with Mg), which ranks 0.05 J/m² behind: electron barrier 0.09 eV, hole barrier 3.36 eV, dipole +1.95 eV and work of separation 1.26 J/m², with a bare work function of 3.33 eV for NdMg₂ and Mg–O nearest across (its joined cell's furthest atom, of Mg, moved 2.07 Å; less sure, for charge in r²SCAN's own bands, a rearranged joined cell, a rearranged bare slab and the start of a reaction or of mixing)", "in the same DFT with NdMg₂ ending in Nd, Mg₂ at 1.1 Å, Nd at 2.2 Å, which ranks 0.24 J/m² behind: electron barrier 0.26 eV, hole barrier 3.19 eV, dipole +1.56 eV and work of separation 0.92 J/m², with a bare work function of 3.11 eV for NdMg₂ and Nd–O nearest across (its joined cell's furthest atom, of Nd, moved 1.56 Å; less sure, for charge in r²SCAN's own bands and a rearranged joined cell)"], "bonding": "shortest distance across 1.93 Å (Mg–O, the film's atom first); contacts within 1.17 times their covalent radii and 0.7 Å of both atoms' shortest: Mg–O 5.3 per nm² at 1.93–1.98 Å, Nd–O 1.3 per nm² at 2.27 Å", "structure": {"cell_A": [[3.896, 7.792, 0.0], [-7.792, 3.896, 0.0], [0.0, 0.0, 44.8]], "symbols": "O Sr Ti O O Sr O O O Ti Sr O O Sr Ti O O Sr O O O Ti Sr O O Sr Ti O O Sr O O O Ti Sr O O Sr Ti O O Sr O O O Ti Sr O O Sr Ti O O Sr O O O Ti Sr O O Sr Ti O O Sr O O O Ti Sr O O Sr Ti O O Sr O O O Ti Sr O O Sr Ti O O Sr O O O Ti Sr O O Sr Ti O O Sr O O O Ti Sr O O Sr Ti O O Sr O O O Ti Sr O Nd Mg Mg Nd Mg Mg Nd Mg Mg Nd Mg Mg Nd Mg Mg Nd Mg Mg Nd Mg Mg Nd Mg Mg Nd Mg Mg Nd Mg Mg Nd Mg Mg Nd Mg Mg", "substrate_atoms": 120, "positions_from_the_learned_potential_A": [[-0.0, 7.79, 6.53], [-1.94, 5.85, 6.73], [-3.89, 3.9, 8.44], [-0.0, 5.84, 8.48], [-1.95, 7.79, 8.47], [-1.94, 5.85, 10.46], [-3.9, 3.89, 10.44], [-3.9, 5.84, 12.38], [-1.95, 3.9, 12.38], [-3.9, 3.9, 12.41], [-1.95, 5.84, 14.18], [-3.9, 3.9, 14.37], [-1.95, 5.84, 16.66], [-3.9, 3.9, 16.84], [-1.95, 5.84, 18.61], [-1.95, 7.79, 18.64], [-0.0, 5.84, 18.64], [-3.88, 3.87, 20.56], [-1.96, 5.85, 20.62], [-1.95, 3.9, 22.54], [-3.92, 5.85, 22.63], [-1.95, 5.84, 22.55], [-3.9, 3.92, 24.3], [-1.94, 5.8, 24.55], [-3.9, 3.89, 6.53], [-1.94, 9.74, 6.73], [-3.89, 7.79, 8.44], [-0.0, 9.74, 8.48], [-5.85, 3.89, 8.47], [-1.94, 9.74, 10.46], [-3.9, 7.79, 10.44], [-3.9, 9.74, 12.38], [-1.95, 7.79, 12.38], [-3.9, 7.79, 12.41], [-1.95, 9.74, 14.18], [-3.9, 7.79, 14.37], [-1.95, 9.74, 16.66], [-3.9, 7.79, 16.84], [-1.95, 9.74, 18.61], [-5.84, 3.9, 18.64], [-0.0, 9.74, 18.64], [-3.87, 7.82, 20.57], [-1.94, 9.76, 20.62], [-1.95, 7.79, 22.58], [-3.89, 9.74, 22.55], [-1.96, 9.74, 22.56], [-3.89, 7.8, 24.34], [-1.99, 9.75, 24.56], [-3.9, 7.79, 6.53], [-5.84, 5.85, 6.73], [-7.79, 3.9, 8.44], [-3.9, 5.84, 8.48], [1.95, 3.89, 8.47], [-5.84, 5.85, 10.46], [3.89, 7.79, 10.44], [0.0, 1.95, 12.38], [-5.84, 3.9, 12.38], [0.0, 0.0, 12.41], [-5.84, 5.84, 14.18], [-7.79, 3.9, 14.37], [-5.84, 5.84, 16.66], [0.0, 0.0, 16.84], [-5.84, 5.84, 18.61], [1.95, 3.9, 18.64], [-3.9, 5.84, 18.64], [3.87, 7.77, 20.57], [-5.84, 5.84, 20.63], [-5.84, 3.92, 22.63], [0.02, 1.95, 22.63], [-5.84, 5.84, 22.47], [3.89, 7.79, 24.35], [-5.84, 5.85, 24.96], [3.89, 7.79, 6.53], [1.96, 5.85, 6.73], [0.01, 3.9, 8.44], [-3.9, 9.74, 8.48], [1.95, 7.79, 8.47], [1.95, 5.85, 10.46], [-0.0, 3.89, 10.44], [0.0, 5.84, 12.38], [-5.84, 7.79, 12.38], [0.0, 3.9, 12.41], [1.95, 5.84, 14.18], [0.0, 3.9, 14.37], [1.95, 5.84, 16.66], [0.0, 3.9, 16.84], [1.95, 5.84, 18.61], [1.95, 7.79, 18.64], [-3.9, 9.74, 18.64], [-0.02, 3.92, 20.56], [1.95, 5.82, 20.62], [-5.84, 7.77, 22.63], [0.0, 5.84, 22.57], [1.96, 5.84, 22.56], [0.0, 3.87, 24.3], [2.0, 5.83, 24.56], [-0.0, 3.89, 6.53], [-1.94, 1.95, 6.73], [0.01, 7.79, 8.44], [-0.0, 1.95, 8.48], [-1.95, 3.89, 8.47], [-1.94, 1.95, 10.46], [-0.0, 7.79, 10.44], [-3.9, 1.95, 12.38], [1.95, 7.79, 12.38], [0.0, 7.79, 12.41], [-1.95, 1.95, 14.18], [0.0, 7.79, 14.37], [-1.95, 1.95, 16.66], [0.0, 7.79, 16.84], [-1.95, 1.95, 18.61], [-1.95, 3.9, 18.64], [-0.0, 1.95, 18.64], [-0.0, 7.79, 20.57], [-1.93, 1.94, 20.62], [1.96, 7.79, 22.58], [-3.89, 1.96, 22.57], [-1.95, 1.95, 22.55], [0.0, 7.8, 24.28], [-1.96, 1.99, 24.56], [0.99, 4.84, 38.27], [-1.44, 2.4, 37.51], [3.42, 7.3, 37.51], [0.01, 7.78, 36.45], [-0.47, 4.37, 35.3], [-3.4, 3.39, 35.3], [-0.96, 0.96, 34.22], [0.51, 6.32, 33.13], [-0.47, 9.24, 33.13], [-3.88, 9.73, 32.05], [1.6, 8.27, 31.13], [0.6, 1.37, 30.91], [-4.82, 2.76, 29.68], [-1.31, 2.52, 29.05], [3.53, 7.36, 28.46], [0.01, 7.77, 28.44], [-1.78, 5.89, 26.48], [-2.12, 1.91, 26.49], [-4.86, 2.9, 38.27], [-3.39, 8.25, 37.51], [-2.43, 5.35, 37.51], [-5.83, 5.83, 36.45], [-2.42, 10.21, 35.3], [2.45, 5.34, 35.3], [-2.9, 6.8, 34.22], [-5.34, 4.37, 33.13], [1.48, 3.39, 33.13], [-1.93, 3.88, 32.05], [-4.46, 6.38, 30.91], [-1.57, 7.28, 31.13], [0.96, 5.02, 29.68], [-3.49, 8.19, 28.47], [-2.54, 5.22, 29.05], [-5.84, 5.84, 27.2], [-1.84, 9.79, 26.54], [1.85, 5.78, 26.54]], "relaxed_positions_A": [[-0.0, 7.79, 6.53], [-1.94, 5.85, 6.73], [-3.89, 3.9, 8.44], [-0.0, 5.84, 8.48], [-1.95, 7.79, 8.47], [-1.94, 5.85, 10.46], [-3.9, 3.89, 10.44], [-3.9, 5.84, 12.38], [-1.95, 3.9, 12.38], [-3.9, 3.9, 12.41], [-1.95, 5.84, 14.18], [-3.9, 3.9, 14.37], [-1.95, 5.84, 16.66], [-3.9, 3.9, 16.84], [-1.95, 5.84, 18.61], [-1.95, 7.79, 18.64], [0.0, 5.84, 18.64], [-3.88, 3.88, 20.57], [-1.97, 5.86, 20.61], [-1.95, 3.9, 22.52], [-3.92, 5.85, 22.62], [-1.95, 5.84, 22.54], [-3.89, 3.93, 24.3], [-1.94, 5.78, 24.54], [-3.9, 3.89, 6.53], [-1.94, 9.74, 6.73], [-3.89, 7.79, 8.44], [-0.0, 9.74, 8.48], [-5.85, 3.89, 8.47], [-1.94, 9.74, 10.46], [-3.9, 7.79, 10.44], [-3.9, 9.74, 12.38], [-1.95, 7.79, 12.38], [-3.9, 7.79, 12.41], [-1.95, 9.74, 14.18], [-3.9, 7.79, 14.37], [-1.95, 9.74, 16.66], [-3.9, 7.79, 16.84], [-1.95, 9.74, 18.61], [-5.84, 3.9, 18.64], [0.0, 9.74, 18.64], [-3.88, 7.82, 20.58], [-1.95, 9.76, 20.62], [-1.95, 7.79, 22.58], [-3.9, 9.74, 22.56], [-1.95, 9.75, 22.56], [-3.9, 7.8, 24.34], [-1.97, 9.78, 24.56], [-3.9, 7.79, 6.53], [-5.84, 5.85, 6.73], [-7.79, 3.9, 8.44], [-3.9, 5.84, 8.48], [1.95, 3.89, 8.47], [-5.84, 5.85, 10.46], [3.89, 7.79, 10.44], [0.0, 1.95, 12.38], [-5.84, 3.9, 12.38], [0.0, 0.0, 12.41], [-5.84, 5.84, 14.18], [-7.79, 3.9, 14.37], [-5.84, 5.84, 16.66], [0.0, 0.0, 16.84], [-5.84, 5.84, 18.61], [1.95, 3.9, 18.64], [-3.9, 5.84, 18.64], [3.88, 7.77, 20.58], [-5.85, 5.84, 20.63], [-5.84, 3.92, 22.61], [0.02, 1.94, 22.62], [-5.84, 5.84, 22.49], [3.9, 7.79, 24.34], [-5.84, 5.84, 24.89], [3.89, 7.79, 6.53], [1.96, 5.85, 6.73], [0.01, 3.9, 8.44], [-3.9, 9.74, 8.48], [1.95, 7.79, 8.47], [1.95, 5.85, 10.46], [-0.0, 3.89, 10.44], [0.0, 5.84, 12.38], [-5.84, 7.79, 12.38], [0.0, 3.9, 12.41], [1.95, 5.84, 14.18], [0.0, 3.9, 14.37], [1.95, 5.84, 16.66], [0.0, 3.9, 16.84], [1.95, 5.84, 18.61], [1.95, 7.79, 18.64], [-3.9, 9.74, 18.64], [-0.01, 3.92, 20.57], [1.95, 5.83, 20.62], [-5.85, 7.77, 22.61], [-0.0, 5.84, 22.56], [1.95, 5.84, 22.56], [-0.0, 3.86, 24.31], [1.97, 5.8, 24.56], [-0.0, 3.89, 6.53], [-1.94, 1.95, 6.73], [0.01, 7.79, 8.44], [-0.0, 1.95, 8.48], [-1.95, 3.89, 8.47], [-1.94, 1.95, 10.46], [-0.0, 7.79, 10.44], [-3.9, 1.95, 12.38], [1.95, 7.79, 12.38], [0.0, 7.79, 12.41], [-1.95, 1.95, 14.18], [0.0, 7.79, 14.37], [-1.95, 1.95, 16.66], [0.0, 7.79, 16.84], [-1.95, 1.95, 18.61], [-1.95, 3.9, 18.64], [0.0, 1.95, 18.64], [0.0, 7.79, 20.57], [-1.93, 1.93, 20.61], [1.95, 7.79, 22.58], [-3.9, 1.96, 22.55], [-1.95, 1.95, 22.54], [0.0, 7.79, 24.25], [-1.96, 2.01, 24.54], [0.98, 4.85, 38.26], [-1.45, 2.41, 37.49], [3.41, 7.31, 37.49], [0.01, 7.78, 36.44], [-0.48, 4.37, 35.29], [-3.4, 3.4, 35.28], [-0.96, 0.97, 34.21], [0.5, 6.32, 33.11], [-0.47, 9.24, 33.11], [-3.88, 9.73, 32.04], [1.62, 8.27, 31.11], [0.57, 1.4, 30.88], [-4.91, 2.98, 29.67], [-1.35, 2.53, 29.02], [3.49, 7.4, 28.47], [0.01, 7.78, 28.44], [-1.74, 5.99, 26.45], [-2.18, 1.82, 26.46], [-4.87, 2.9, 38.26], [-3.4, 8.25, 37.49], [-2.44, 5.36, 37.49], [-5.84, 5.83, 36.44], [-2.42, 10.22, 35.29], [2.44, 5.34, 35.28], [-2.91, 6.81, 34.21], [-5.34, 4.37, 33.11], [1.47, 3.4, 33.11], [-1.93, 3.89, 32.04], [-4.44, 6.38, 30.88], [-1.59, 7.3, 31.11], [1.04, 4.81, 29.68], [-3.47, 8.17, 28.47], [-2.51, 5.24, 29.02], [-5.84, 5.84, 27.16], [-1.8, 9.82, 26.53], [1.81, 5.76, 26.53]], "largest_force_eV_per_A": 0.057}, "notes_on_the_results": {"warnings": ["The Fermi level has reached r²SCAN's own conduction band, whose carriers hold it back, so the barriers are less sure. The edges are read just behind the relaxed atoms.", "The joined cell has rearranged, moving an atom of Mg in NdMg₂ by 2.1 Å, and another search could end elsewhere."]}, "run_times": ["structure search with the learned potential PET-MAD and D3 (156 atoms): 410 s on 16 vCPUs (AMD EPYC).", "r²SCAN+rVV10 potentials and edges of a bulk crystal in our DFT code (12 atoms): 9 s on 16 vCPUs (AMD EPYC).", "HSE06 band edges of a bulk crystal in our DFT code (12 atoms): 14 s on 16 vCPUs (AMD EPYC).", "r²SCAN+rVV10 relaxation of a slab in our DFT code, 7 runs (36 to 156 atoms): 33 to 1,217 s each on 16 vCPUs (Intel Xeon).", "r²SCAN+rVV10 single point of a slab in our DFT code, 7 runs (36 to 156 atoms): 48 to 428 s each on 16 vCPUs (Intel Xeon)."]}